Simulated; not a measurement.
{"title": "Ar dissolved in WC, between its sites and at its vacancies", "series": ["Ar in conducting carbides, at vacancies", "Ar in conducting carbides, between the sites", "Light impurities in WC, at C vacancies", "Light impurities in WC, at W vacancies", "Light impurities in WC, between the sites"], "method": "Plane-wave PAW DFT in VASP 6.6.1, in a neutral periodic cell of the ideal crystal, of fixed size, with no spin–orbit coupling. The supercells have no spin, though PBEsol tested the guest's main structures for a moment. The learned potentials PET-OMat-S 1.0 and PET-MAD-S 1.6 proposed structures and shaped the optimiser's steps, and give none of the values. r²SCAN relaxed them with quicker settings: a coarse 2×2×2 k-mesh, a smearing of 0.2 eV, a cutoff of 400 eV, and softer PAW datasets, some with fewer semicore shells. Those also gave the guest's force constants, by central differences with the host held still. Its final energies are single points at 500 eV, with the recommended or harder datasets, on a 5×5×5 mesh in the coarse mesh's density (Harris's energy), extrapolated from a smearing of 0.1 eV to none. For those each structure was given any symmetry that it had within 0.1 Å, and stretched to those datasets' lattice, which was relaxed at 800 eV. r²SCAN+rVV10, PBEsol and RPBE gave single points at those structures on the coarse mesh, stretched to each one's own lattice (for r²SCAN+rVV10 only to first order, by the pressure), and take r²SCAN's correction for the mesh and its force constants. Each relaxed its own gases and elements.", "search": "Each potential relaxed the guest from starts all over the crystal and within 2.8 Å of each vacancy, and shook the lowest forms. Forms with a neighbour of another element in the vacancy, and the guest at that neighbour's site, were also sought. r²SCAN screened the unlike low ones by single points, and relaxed the likeliest. A lower form can be missed, and the guest meets no other defect or guest. Twenty random cases were searched again, harder and from another seed but with the same potentials. They gave no lower interstitial, and one trap that was 0.04 eV lower. ", "definitions": "A solution energy is that of putting one guest atom in the crystal, in the lowest form found, and is positive where that costs energy. It's static unless it has the zero-point energies, of the guest and the gas alone. At a vacancy the guest may take the empty site or lie beside it, and the removed atom joins its own pure element (diamond; body-centred cubic W), so those energies are lower in a crystal that is poor in that element, and the sites are not for one equilibrium. A binding energy is that gained when an interstitial guest meets a vacancy that is already there. A solubility is the guests per host atom in equilibrium with 1 bar of each named gas, for an ideal gas and guests that don't meet. Above about −2 it only says how far the guest's activity must fall for the solution to be dilute, and any compound that the guest forms with the host would cap it. Values at a temperature count the guest's own harmonic vibrations and its equivalent places, but not the host's vibrations, expansion, melting or changes of phase, which can be worth a decade or two. A relaxation volume is the defect's swelling of the crystal at a fixed shape: the rise in the cell's pressure times its volume, over the bulk modulus for an even scaling of the perfect crystal. A free crystal's can differ much where the crystal is anisotropic or its atoms shift under pressure, and a small one even in sign. The strain energy is roughly what the even swelling would release, and hasn't been taken off.", "known_errors": "We found no sound measurement for this sort of guest and host, so these values are unchecked. In tests, a still finer mesh moved solution and binding energies by up to 0.07 eV (6%) in eight cases, harder datasets at 600 eV by up to 0.04 eV (1%) in six, and a self-consistent density moved five solution energies by up to 0.03 eV (1%). Seventeen metals' vacancies were within 3% of a second program's. The fine mesh's own correction can be 0.6 eV (20 to 60%), so the other methods, which borrow it, aren't wholly independent. The cell's size wasn't tested. Relaxation volumes come from the coarse mesh, and were up to 12% off for five interstitials, and probably about 20% for copper's vacancy, though one doubtful test gave 50%.", "doubts": ["Some of these results are doubtful; see the notes after them."], "host": {"name": "WC", "structure": "WC type", "space_group": "P-6m2 (187)", "r²SCAN lattice constants, Å": [2.917, 2.917, 2.839], "r²SCAN bulk modulus, under a uniform stretch with no relaxation, GPa": 405, "supercell": "128 sites, about 11 Å or more from their images", "formation energy, eV per atom": {"r²SCAN": -0.21, "r²SCAN+rVV10": -0.21, "PBEsol": -0.23, "RPBE": -0.19}, "r²SCAN mean Bader charges, e": {"W": 1.43, "C": -1.43}}, "forms": {"as an interstitial": {"solution energy, eV": {"from Ar gas": {"static": {"r²SCAN": 16.6, "r²SCAN+rVV10": 16.43, "PBEsol": 15.61, "RPBE": 16.58}, "with zero-point energies": {"r²SCAN": 16.66, "r²SCAN+rVV10": 16.5, "PBEsol": 15.68, "RPBE": 16.65}}}, "agreement": "r²SCAN, r²SCAN+rVV10, PBEsol and RPBE put the static solution energy from Ar gas from 15.61 to 16.60 eV, a spread of 6% of r²SCAN's value.", "log₁₀ of the solubility in this form": {"under Ar": {"100 °C": {"r²SCAN": -231.3, "r²SCAN+rVV10": -229.2, "PBEsol": -218.5, "RPBE": -231.5}, "400 °C": {"r²SCAN": -131.2, "r²SCAN+rVV10": -130.0, "PBEsol": -124.3, "RPBE": -131.4}, "800 °C": {"r²SCAN": -84.7, "r²SCAN+rVV10": -84.0, "PBEsol": -80.6, "RPBE": -84.9}}}, "r²SCAN's lowest form": {"form": "The guest is on a site of C, 0.07 Å from its centre. Site with no atom of its own within 0.7 Å: C (2.8 Å from the guest). An atom of C (2.8 Å from the guest) lies off the sites, or shares one. An atom of C (2.8 Å from the guest) lies off the sites, or shares one.", "guest's nearest atoms' distances, Å": {"W": [2.36, 2.36, 2.39, 2.4, 2.4, 2.4], "C": [2.81, 2.81, 2.87, 2.91, 2.91, 2.96, 2.96, 2.96, 2.96]}, "guest's Bader charge, e": -0.41, "guest's Bader volume, Å³": 11.8, "quanta of the guest's vibrations, meV": [41, 43, 45], "relaxation volume, Å³": 18.1, "strain energy of the fixed cell, eV": 0.31, "atoms around the guest (x y z from it, Å)": "W -1.56 0.86 -1.56; W 1.56 0.86 -1.56; W 0.00 -1.82 -1.55; W -1.72 0.91 1.40; W 1.72 0.91 1.40; W 0.00 -1.92 1.43; C -0.65 -0.22 2.72; C 0.65 -0.22 2.72; C 0.00 -0.04 -2.87; C -1.48 2.50 -0.07; C 1.48 2.50 -0.07; C 2.96 -0.03 -0.08; C -2.96 -0.03 -0.08; C 1.45 -2.58 -0.06; C -1.45 -2.58 -0.06"}, "other low forms": [{"static energy over that form, eV": {"r²SCAN": 0.02, "r²SCAN+rVV10": -0.02, "PBEsol": -0.31, "RPBE": -0.09}, "in r²SCAN": {"form": "The guest is on a site of C, 0.43 Å from its centre. An atom of C (2.3 Å from the guest) lies off the sites, or shares one.", "guest's nearest atoms' distances, Å": {"W": [2.16, 2.16, 2.51, 2.51, 2.51, 2.51], "C": [2.31, 2.64, 2.64]}, "guest's Bader charge, e": -0.4, "guest's Bader volume, Å³": 10.9, "quanta of the guest's vibrations, meV": [29, 53, 65], "relaxation volume, Å³": 15.2, "strain energy of the fixed cell, eV": 0.22, "atoms around the guest (x y z from it, Å)": "W 1.30 0.75 -1.56; W 1.30 0.75 1.56; C -2.00 -1.15 0.00; W -0.41 -1.97 -1.50; W -0.41 -1.97 1.50; W -1.91 0.64 -1.50; W -1.91 0.64 1.50; C 2.63 -0.18 0.00; C 1.16 2.37 0.00; C -0.36 -0.21 2.81; C -0.36 -0.21 -2.81; C -1.84 2.26 0.00; C 1.04 -2.72 0.00; C -3.34 -0.29 0.00; C -1.92 -2.75 0.00; W 2.54 -1.89 -1.42; W 2.54 -1.89 1.42; W -0.36 3.14 -1.42; W -0.36 3.14 1.42"}}, {"static energy over that form, eV": {"r²SCAN": 0.13, "r²SCAN+rVV10": 0.17, "PBEsol": 0.32, "RPBE": 0.17}, "in r²SCAN": {"form": "The guest is on a site of C, 0.17 Å from its centre. Site with no atom of its own within 0.7 Å: C (3.0 Å from the guest). An atom of C (2.3 Å from the guest) lies off the sites, or shares one. An atom of C (3.6 Å from the guest) lies off the sites, or shares one.", "guest's nearest atoms' distances, Å": {"W": [2.27, 2.27, 2.27, 2.48, 2.48, 2.48], "C": [2.27, 2.67, 2.95, 2.95, 2.95, 2.95, 2.95, 2.95]}, "guest's Bader charge, e": -0.38, "guest's Bader volume, Å³": 11.3, "quanta of the guest's vibrations, meV": [43, 43, 54], "relaxation volume, Å³": 21.0, "strain energy of the fixed cell, eV": 0.41, "atoms around the guest (x y z from it, Å)": "W 0.00 -1.82 1.35; W -1.58 0.91 1.35; W 1.58 0.91 1.35; C 0.00 0.00 -2.27; W 0.00 -1.89 -1.60; W -1.64 0.95 -1.60; W 1.64 0.95 -1.60; C 0.00 0.00 2.67; C 2.94 0.02 -0.15; C -2.94 0.02 -0.15; C -1.49 2.54 -0.15; C 1.49 2.54 -0.15; C 1.45 -2.56 -0.15; C -1.45 -2.56 -0.15"}}]}, "at the C vacancy": {"lone vacancy's formation energy, eV": {"r²SCAN": 2.55, "r²SCAN+rVV10": 2.63, "PBEsol": 2.61, "RPBE": 2.36}, "solution energy, with the making of the vacancy, eV": {"from Ar gas": {"static": {"r²SCAN": 11.25, "r²SCAN+rVV10": 11.06, "PBEsol": 10.7, "RPBE": 11.69}, "with zero-point energies": {"r²SCAN": 11.32, "r²SCAN+rVV10": 11.13, "PBEsol": 10.77, "RPBE": 11.75}}}, "binding energy, eV": {"static": {"r²SCAN": 7.9, "r²SCAN+rVV10": 8.0, "PBEsol": 7.52, "RPBE": 7.26}, "with zero-point energies": {"r²SCAN": 7.89, "r²SCAN+rVV10": 8.0, "PBEsol": 7.52, "RPBE": 7.26}}, "agreement": "r²SCAN, r²SCAN+rVV10, PBEsol and RPBE put the static binding energy from 7.26 to 8.00 eV, a spread of 9% of r²SCAN's value.", "log₁₀ of the vacancies per host atom that would trap half of the guests": {"100 °C": {"r²SCAN": -106.0, "r²SCAN+rVV10": -107.5, "PBEsol": -101.4, "RPBE": -97.8}, "400 °C": {"r²SCAN": -58.5, "r²SCAN+rVV10": -59.3, "PBEsol": -56.1, "RPBE": -54.0}, "800 °C": {"r²SCAN": -36.4, "r²SCAN+rVV10": -36.9, "PBEsol": -35.1, "RPBE": -33.6}}, "in r²SCAN": {"form": "The guest is on a site of C, 0.0 Å from its centre.", "guest's nearest atoms' distances, Å": {"W": [2.34, 2.34, 2.34, 2.34, 2.34, 2.34], "C": [2.82, 2.82, 2.92, 2.92, 2.92, 2.92, 2.92, 2.92]}, "guest's Bader charge, e": -0.47, "guest's Bader volume, Å³": 11.4, "quanta of the guest's vibrations, meV": [44, 44, 49], "relaxation volume, Å³": 8.9, "strain energy of the fixed cell, eV": 0.08, "atoms around the guest (x y z from it, Å)": "W 0.00 -1.80 -1.51; W 0.00 -1.80 1.51; W -1.55 0.90 -1.51; W -1.55 0.90 1.51; W 1.55 0.90 -1.51; W 1.55 0.90 1.51; C 0.00 0.00 2.82; C 0.00 0.00 -2.82; C 2.92 0.02 0.00; C -2.92 0.02 0.00; C -1.48 2.52 0.00; C 1.48 2.52 0.00; C 1.44 -2.54 0.00; C -1.44 -2.54 0.00"}}, "at the W vacancy": {"lone vacancy's formation energy, eV": {"r²SCAN": 6.42, "r²SCAN+rVV10": 6.64, "PBEsol": 6.71, "RPBE": 6.02}, "solution energy, with the making of the vacancy, eV": {"from Ar gas": {"static": {"r²SCAN": 14.01, "r²SCAN+rVV10": 13.93, "PBEsol": 13.55, "RPBE": 13.84}, "with zero-point energies": {"r²SCAN": 14.06, "r²SCAN+rVV10": 13.98, "PBEsol": 13.6, "RPBE": 13.88}}}, "binding energy, eV": {"static": {"r²SCAN": 9.01, "r²SCAN+rVV10": 9.14, "PBEsol": 8.77, "RPBE": 8.77}, "with zero-point energies": {"r²SCAN": 9.03, "r²SCAN+rVV10": 9.16, "PBEsol": 8.79, "RPBE": 8.79}}, "agreement": "r²SCAN, r²SCAN+rVV10, PBEsol and RPBE put the static binding energy from 8.77 to 9.14 eV, a spread of 4% of r²SCAN's value.", "log₁₀ of the vacancies per host atom that would trap half of the guests": {"100 °C": {"r²SCAN": -121.9, "r²SCAN+rVV10": -123.8, "PBEsol": -119.1, "RPBE": -119.0}, "400 °C": {"r²SCAN": -67.6, "r²SCAN+rVV10": -68.6, "PBEsol": -66.3, "RPBE": -66.1}, "800 °C": {"r²SCAN": -42.4, "r²SCAN+rVV10": -43.1, "PBEsol": -41.8, "RPBE": -41.5}}, "in r²SCAN": {"form": "The guest is on a site of W, 0.3 Å from its centre.", "guest's nearest atoms' distances, Å": {"C": [2.33, 2.33, 2.33, 2.56, 2.56, 2.56], "W": [2.51, 2.97, 2.97, 2.97, 2.97, 2.97, 2.97]}, "guest's Bader charge, e": -0.06, "guest's Bader volume, Å³": 13.0, "quanta of the guest's vibrations, meV": [29, 29, 37], "relaxation volume, Å³": 6.9, "strain energy of the fixed cell, eV": 0.04, "atoms around the guest (x y z from it, Å)": "C 0.00 1.97 -1.24; C 1.71 -0.99 -1.24; C -1.71 -0.99 -1.24; W 0.00 0.00 -2.51; C 0.00 1.82 1.81; C 1.57 -0.91 1.81; C -1.57 -0.91 1.81; W 2.95 -0.03 0.31; W -2.95 -0.03 0.31; W -1.45 2.57 0.31; W 1.45 2.57 0.31; W 1.50 -2.54 0.31; W -1.50 -2.54 0.31; W 0.00 0.00 3.09"}}}, "notes_on_the_results": {"doubts": ["The fixed cell holds 0.31 eV of strain with the lowest interstitial, and in a larger one its energy would probably be lower by half of that or more."]}, "run_times": ["a perfect crystal, relaxed in r²SCAN in VASP, 4 runs (1 to 2 atoms): 68 to 289 s each on 32 vCPUs (AMD EPYC, Intel Xeon).", "a perfect crystal, relaxed in PBEsol in VASP, 3 runs (1 to 2 atoms): 49 to 114 s each on 32 vCPUs (AMD EPYC).", "a perfect crystal, relaxed in RPBE in VASP, 3 runs (1 to 2 atoms): 35 to 168 s each on 32 vCPUs (AMD EPYC, Intel Xeon).", "a perfect crystal, relaxed in r²SCAN+rVV10 in VASP, 3 runs (1 to 2 atoms): 68 to 114 s each on 32 vCPUs (AMD EPYC).", "a reference gas, relaxed in r²SCAN in VASP, with its vibrations (1 atoms): 55 s on 16 vCPUs (AMD EPYC).", "a reference gas, relaxed in PBEsol in VASP, with its vibrations (1 atoms): 25 s on 16 vCPUs (Intel Xeon).", "a reference gas, relaxed in RPBE in VASP, with its vibrations (1 atoms): 31 s on 16 vCPUs (AMD EPYC).", "a reference gas, relaxed in r²SCAN+rVV10 in VASP, with its vibrations (1 atoms): 80 s on 16 vCPUs (Intel Xeon).", "single points in r²SCAN and r²SCAN+rVV10 in VASP, with Bader charges by critic2, and r²SCAN's levels on the fine mesh, 9 runs (127 to 129 atoms): 2,765 to 7,794 s each on 32 vCPUs (AMD EPYC, Intel Xeon).", "a PBEsol single point in VASP, on the coarse mesh, 9 runs (127 to 129 atoms): 568 to 1,374 s each on 16 vCPUs (AMD EPYC, Intel Xeon).", "a RPBE single point in VASP, on the coarse mesh, 9 runs (127 to 129 atoms): 804 to 1,754 s each on 16 vCPUs (AMD EPYC, Intel Xeon).", "a search for forms and paths with the learned potential PET-OMat-S 1.0, which only proposes structures (129 atoms): 1,874 s on 8 vCPUs (AMD EPYC).", "a search for forms and paths with the learned potential PET-MAD-S 1.6, which only proposes structures (129 atoms): 2,833 s on 8 vCPUs (AMD EPYC).", "the choice of the next runs, with any further paths from the learned potential PET-OMat-S 1.0, 9 runs: 2 to 5 s each on 4 vCPUs (AMD EPYC, Intel Xeon).", "a r²SCAN single point in VASP, to screen a proposed structure, 46 runs (127 to 129 atoms): 564 to 2,063 s each on 16 vCPUs (AMD EPYC, Intel Xeon).", "a r²SCAN relaxation in VASP, with the guest's force constants, 7 runs (128 to 129 atoms): 1,905 to 4,958 s each on 32 vCPUs (AMD EPYC, Intel Xeon).", "a r²SCAN search for a saddle in VASP, with the guest's force constants and a descent to its ends, 2 runs (129 atoms): 1,534 to 14,481 s each on 32 vCPUs (AMD EPYC).", "PBEsol single points in VASP, with and without spin, 4 runs (128 to 129 atoms): 1,380 to 2,180 s each on 16 vCPUs (AMD EPYC, Intel Xeon).", "a search for single sites' forms with the learned potential PET-MAD-S 1.6, which only proposes structures, 2 runs (127 atoms): 602 to 672 s each on 4 vCPUs (AMD EPYC).", "a search for single sites' forms with the learned potential PET-OMat-S 1.0, which only proposes structures, 2 runs (127 atoms): 500 to 505 s each on 4 vCPUs (AMD EPYC).", "a r²SCAN relaxation in VASP, 2 runs (127 atoms): 729 to 966 s each on 32 vCPUs (AMD EPYC).", "a search for the guest's forms at a vacancy with the learned potential PET-OMat-S 1.0, which only proposes structures, 4 runs (128 atoms): 85 to 112 s each on 8 vCPUs (Intel Xeon).", "a search for the guest's forms at a vacancy with the learned potential PET-MAD-S 1.6, which only proposes structures, 2 runs (128 atoms): 146 to 182 s each on 8 vCPUs (Intel Xeon)."]}